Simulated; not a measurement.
{"subject": "Segregation of P to the Σ7 (321)[-111] symmetric tilt boundary of Cu (fcc)", "series": ["Guests at the Σ7 (321)[-111] symmetric tilt boundary of Cu (fcc), in which the guest changes", "P at the grain boundaries of Cu (fcc), in which the boundary changes", "P at the Σ7 (321)[-111] symmetric tilt boundary of fcc metals, in which the host changes"], "method": "Plane-wave PAW r²SCAN, at a cutoff of 450 eV, with no spin–orbit coupling, zero-point energy or entropy. The periodic cell has 200 sites and one guest for every 0.96 nm² of the boundary, 9.1 Å from its images. Its size is fixed, and its second boundary, whose atoms are held, is 12.2 Å away. The learned potential PET-MAD proposed forms at the boundary from 78 starts. r²SCAN relaxed 7 of those forms, mostly the likeliest to be lowest. The perfect crystal, in a cell of 108 sites, was searched likewise. The starts had the guest both on sites and in holes, and an atom that it replaces goes to the perfect crystal. A guest beside a vacancy wasn't tried, and a large one may lie lower there. Relaxations ran to 0.015 eV/Å, looser than the program's default, on 4 k-points with a Gaussian smearing of 0.25 eV. Each energy is a single point on 26 k-points, at a smearing of 0.15 eV, with a search for lower electronic states, extrapolated to no smearing. In those the program solves a few k-points and interpolates to the rest, which isn't its default, and the search's trials take a coarser mesh. The other cells' meshes are about as dense. The other methods are such single points on r²SCAN's lowest structures, scaled to their own volume of Cu: PBEsol (360 eV, lengths × 0.9964) and RPBE (360 eV, lengths × 1.0269). Neighbours are an element's atoms up to 1.25 times as far as its nearest. A segregation energy is a form's energy less that of the guest's lowest form in the perfect crystal, so a negative one means that the boundary binds it. Whether the guest would dissolve or precipitate isn't tested.", "known_errors": "In our tests on 14 cases in metals, twice the area moved the lowest segregation energy by 0.04 eV on average (6% of the mean size, and at most 0.20 eV), and the change in the work of separation by 0.05 eV on average (5% of the mean size, and at most 0.39 eV). Harder searches on other potentials found a form over 0.05 eV lower, in the bulk or at the boundary, in none of 40 random cases, and on the faces in 1 of 40.", "lab_check": "This sort missed its lab check, of segregation energies in metals. Differences between guests' enthalpies in one metal were off by 0.43 eV, or 139% of their measured size. The median of three of our higher-energy boundaries stood for a polycrystal. Ours is the lowest site's energy at 0 K, while a measurement is made hot, and averages over many sites.", "clean_boundary": {"method": "r²SCAN", "crystal": "fcc", "sigma": 7, "disorientation_deg": 38.21, "energy_J_m2": 0.951, "excess_volume_A": 0.25, "work_of_separation_J_m2": 2.79, "roomiest_hole_radius_A": 1.97, "roomiest_hole_radius_in_the_bulk_A": 1.79, "repeat_in_coincidence_cells": 1, "found_by": "A search of 1,609 trials on interatomic potentials, ranked by the learned PET-MAD, varied the grains' slide, the boundary's number of atoms and its repeat, at the crystal's composition. r²SCAN relaxed the lowest candidates, and this is the lowest of those that ended soundly, or the simplest that ties with it."}, "in_the_perfect_crystal": [{"form": "in place of Cu", "r²SCAN": {"site_without_the_guest": {"neighbours": "12 Cu at a mean 2.53 Å", "Voronoi_volume_A3": 11.4}, "guest_to_neighbours_A": {"Cu": [2.53, 2.53, 2.53, 2.53, 2.53, 2.53, 2.53, 2.53, 2.53, 2.53, 2.53, 2.53]}, "guest_Voronoi_volume_A3": 11.4, "largest_move_of_the_host_A": 0.03, "guest_Bader_charge_e": -0.57}}], "at_the_boundary": [{"form": "in place of Cu, 0.4 Å from the plane (the tightest site)", "such_places_per_nm2": 4.18, "r²SCAN": {"site_without_the_guest": {"neighbours": "10 Cu at a mean 2.47 Å", "Voronoi_volume_A3": 11.3}, "guest_to_neighbours_A": {"Cu": [2.27, 2.29, 2.29, 2.35, 2.37, 2.39, 2.39, 2.49, 2.77]}, "guest_Voronoi_volume_A3": 10.9, "largest_move_of_the_host_A": 0.11, "guest_Bader_charge_e": -0.57, "segregation_energy_eV": -0.9}}, {"form": "in place of Cu, 0.7 Å from the plane", "such_places_per_nm2": 4.18, "r²SCAN": {"site_without_the_guest": {"neighbours": "11 Cu at a mean 2.52 Å", "Voronoi_volume_A3": 11.8}, "guest_to_neighbours_A": {"Cu": [2.32, 2.32, 2.36, 2.38, 2.39, 2.42, 2.44, 2.47, 2.66]}, "guest_Voronoi_volume_A3": 11.3, "largest_move_of_the_host_A": 0.22, "guest_Bader_charge_e": -0.57, "segregation_energy_eV": -0.65}}, {"form": "in place of Cu, 1.7 Å from the plane", "such_places_per_nm2": 4.18, "r²SCAN": {"site_without_the_guest": {"neighbours": "11 Cu at a mean 2.50 Å", "Voronoi_volume_A3": 11.5}, "guest_to_neighbours_A": {"Cu": [2.25, 2.34, 2.37, 2.4, 2.41, 2.44, 2.45, 2.53, 2.54, 2.78]}, "guest_Voronoi_volume_A3": 11.1, "largest_move_of_the_host_A": 0.21, "guest_Bader_charge_e": -0.55, "segregation_energy_eV": -0.56}}, {"form": "in place of Cu, 1.1 Å from the plane", "such_places_per_nm2": 4.18, "r²SCAN": {"site_without_the_guest": {"neighbours": "11 Cu at a mean 2.56 Å", "Voronoi_volume_A3": 12.2}, "guest_to_neighbours_A": {"Cu": [2.29, 2.35, 2.38, 2.38, 2.4, 2.43, 2.43, 2.62, 2.66]}, "guest_Voronoi_volume_A3": 11.7, "largest_move_of_the_host_A": 0.2, "guest_Bader_charge_e": -0.52, "segregation_energy_eV": -0.46}}, {"form": "in place of Cu, 1.7 Å from the plane", "such_places_per_nm2": 4.18, "r²SCAN": {"site_without_the_guest": {"neighbours": "11 Cu at a mean 2.50 Å", "Voronoi_volume_A3": 11.5}, "guest_to_neighbours_A": {"Cu": [2.3, 2.37, 2.42, 2.42, 2.43, 2.44, 2.47, 2.53, 2.55, 2.75, 2.83]}, "guest_Voronoi_volume_A3": 11.3, "largest_move_of_the_host_A": 0.14, "guest_Bader_charge_e": -0.56, "segregation_energy_eV": -0.42}}, {"form": "interstitial, 0.7 Å from the plane", "such_places_per_nm2": 4.18, "r²SCAN": {"nearest_site_of_the_clean_cell_A": 1.57, "guest_to_neighbours_A": {"Cu": [2.14, 2.21, 2.25, 2.35, 2.37, 2.37, 2.41, 2.46, 2.63]}, "guest_Voronoi_volume_A3": 10.2, "largest_move_of_the_host_A": 0.6, "guest_Bader_charge_e": -0.54, "segregation_energy_eV": -0.33}}, {"form": "in place of Cu, 0.8 Å from the plane (the roomiest site)", "such_places_per_nm2": 4.18, "r²SCAN": {"site_without_the_guest": {"neighbours": "12 Cu at a mean 2.64 Å", "Voronoi_volume_A3": 13.2}, "guest_to_neighbours_A": {"Cu": [2.37, 2.43, 2.48, 2.53, 2.54, 2.59, 2.6, 2.63, 2.67, 2.74, 2.74]}, "guest_Voronoi_volume_A3": 12.8, "largest_move_of_the_host_A": 0.17, "guest_Bader_charge_e": -0.52, "segregation_energy_eV": -0.04}}], "lowest_form": {"segregation_energy_eV": {"r²SCAN": -0.9, "PBEsol": -0.85, "RPBE": -0.79}, "agreement": "The methods agree on the sign. In r²SCAN, PBEsol and RPBE the boundary binds the guest. They span 0.11 eV, or 12% of the largest."}, "cohesion": {"method": "The cell is parted at the weakest cut that was found for the clean boundary (others may be as weak) by 13 Å of vacuum, with a dipole correction, and relaxed. The change in the work of separation is the guest's energy on the faces less that in its lowest form at the boundary (Rice and Wang's measure), so a positive one strengthens it and a negative one embrittles it. This is ideal brittle parting, with no plasticity, and it matters only as far as the guest gathers there. r²SCAN relaxed 3 of the potential's forms on the faces.", "lab_check": "This sort passed its lab check, of the sign of a guest's effect on cohesion in metals. Most of those measurements are loose, and the size of the change is unchecked.", "with_the_guest_in_its_lowest_form_on_or_just_under_either_face": {"form": "in place of Cu, in the outermost plane of a face", "r²SCAN": {"site_without_the_guest": {"neighbours": "6 Cu at a mean 2.45 Å"}, "guest_to_neighbours_A": {"Cu": [2.31, 2.35, 2.35, 2.37, 2.38, 2.44]}, "largest_move_of_the_host_A": 0.14, "guest_Bader_charge_e": -0.54, "change_in_work_function_eV": 0.13, "segregation_energy_eV": -1.52}, "change_in_work_of_separation_eV_per_guest": {"r²SCAN": -0.62, "PBEsol": -0.51, "RPBE": -0.47}, "at_this_coverage": {"r²SCAN": {"J_m2": -0.1, "percent_of_the_clean_work": -3.7}}, "agreement": "The methods agree on the sign. In r²SCAN, PBEsol and RPBE it lowers the work of separation of the boundary. They span 0.15 eV, or 24% of the largest."}, "with_the_guest_left_where_that_cut_finds_it": "the same form"}, "structure": {"about": "The lowest form at the boundary, relaxed in r²SCAN, in Å, from the guest outwards. The boundary is normal to z.", "cell": [[8.258, -3.862, 0.0], [8.258, 7.724, 0.0], [0.0, 0.0, 24.392]], "atoms": "P 0.00 0.00 0.00; Cu -0.48 0.87 2.04; Cu -0.10 0.83 -2.13; Cu -0.48 -1.75 1.41; Cu -0.12 -1.75 -1.55; Cu 1.90 -1.41 -0.05; Cu -0.17 2.38 -0.07; Cu 2.07 1.14 -0.34; Cu -2.16 -0.31 -1.19; Cu -2.50 -0.33 1.14; Cu 1.61 -0.50 2.39; Cu 1.95 -0.56 -2.54; Cu -2.21 2.14 -1.65; Cu -2.12 -2.78 -0.38; Cu -2.56 2.08 1.55; Cu 1.57 1.93 2.96; Cu 3.77 -0.35 1.13; Cu 1.56 -2.95 2.13; Cu -0.48 -0.83 3.86; Cu 1.69 3.52 1.11; Cu -0.11 -0.86 -3.98; Cu 1.96 1.89 -3.04; Cu -0.50 3.38 2.30; Cu -0.14 3.31 -2.50; Cu 1.96 -3.02 -2.15; Cu 4.00 -0.33 -1.23; Cu -2.18 0.51 -3.55; Cu -2.17 -1.97 -3.01; Cu 1.93 3.53 -1.24; Cu -4.14 1.16 -0.33; Cu 1.97 -3.86 0.04; Cu -0.38 -4.19 1.11; Cu -2.56 -1.93 2.95; Cu -2.58 0.53 3.47; Cu -0.12 -4.21 -1.22; Cu 3.63 2.05 1.52; Cu -4.30 -1.44 -0.06; Cu -0.50 1.69 4.36; Cu -0.11 1.64 -4.47; Cu -0.52 -3.30 3.43; Cu 4.01 2.11 -1.62; Cu -0.12 -3.34 -3.54; Cu -4.24 -0.54 -2.47; Cu -0.01 4.97 -0.35; Cu 3.62 0.54 3.48; Cu 3.63 -1.94 2.97; Cu 1.56 0.29 4.84; Cu 1.56 -2.17 4.41; Cu -4.65 -0.48 2.32; Cu 1.95 0.25 -4.95; Cu 1.95 -2.22 -4.49; Cu 4.02 0.52 -3.56; Cu 4.02 -1.98 -3.04; Cu -2.17 3.01 -4.00; Cu -2.20 -4.41 -2.49; Cu -2.57 -4.34 2.29; Cu 4.01 3.83 0.04; Cu -2.55 3.04 3.89; Cu -4.23 -3.01 -2.14; Cu 1.54 4.40 3.46; Cu -4.63 -2.95 2.12; Cu -2.17 -1.14 -5.43; Cu 1.96 4.38 -3.56; Cu -2.56 -1.11 5.34; Cu 6.11 -0.03 0.04; Cu 3.64 3.04 3.87; Cu 5.71 0.91 2.12; Cu 1.57 2.76 5.34; Cu -0.50 0.01 6.26; Cu -0.50 -2.47 5.82; Cu -0.10 -0.02 -6.38; Cu 1.96 2.72 -5.43; Cu -0.51 4.15 4.83; Cu 4.03 3.01 -3.99; Cu -0.11 4.12 -4.94; Cu -0.11 -2.51 -5.93; Cu -2.17 1.35 -5.93; Cu -2.17 -3.61 -4.94; Cu 6.03 2.41 -0.06; Cu -2.56 1.39 5.82; Cu -4.24 0.25 -4.94; Cu 6.10 0.85 -2.14; Cu -2.57 -3.57 4.83; Cu -4.23 -2.21 -4.47; Cu 3.64 -1.10 5.35; Cu -4.64 0.28 4.84; Cu -4.63 -2.16 4.40; Cu -6.31 -1.75 -1.60; Cu 4.03 -1.14 -5.44; Cu 3.63 1.39 5.83; Cu 1.56 -1.36 6.78; Cu -6.70 -1.80 1.49; Cu -0.50 2.50 6.75; Cu 1.96 -1.39 -6.86; Cu -0.11 2.47 -6.85; Cu -0.49 -4.95 5.33; Cu 4.02 1.36 -5.93; Cu -0.10 -5.00 -5.42; Cu 5.70 1.70 4.40; Cu -6.29 -0.86 -3.98; Cu 1.57 1.11 7.25; Cu 1.57 -3.85 6.27; Cu 1.97 1.08 -7.36; Cu 1.97 -3.88 -6.37; Cu 6.09 1.65 -4.48; Cu -6.68 -0.83 3.88; Cu -2.16 -0.33 -7.80; Cu -2.56 -0.28 7.72; Cu -2.15 -2.78 -7.36; Cu -2.56 -2.75 7.26; Cu -4.23 -1.39 -6.85; Cu 3.63 3.87 6.27; Cu -4.63 -1.36 6.77; Cu -0.50 -1.64 8.21; Cu 4.03 3.85 -6.37; Cu 5.70 0.01 6.27; Cu -0.11 -1.66 -8.33; Cu 7.76 1.94 2.95; Cu 3.63 -0.28 7.72; Cu -4.22 1.08 -7.37; Cu 1.56 3.58 7.72; Cu -4.62 1.11 7.26; Cu -0.49 0.85 8.64; Cu -0.50 -4.14 7.72; Cu -0.08 0.83 -8.74; Cu 1.97 3.53 -7.80; Cu 4.03 -0.33 -7.80; Cu -0.49 4.98 7.25; Cu 6.10 -0.02 -6.38; Cu -0.10 -4.19 -7.79; Cu -0.09 4.95 -7.36; Cu -2.56 2.23 8.20; Cu -2.17 2.20 -8.33; Cu 8.16 1.88 -3.03; Cu -6.29 -2.50 -5.93; Cu 5.70 2.51 6.77; Cu -6.69 -2.47 5.82; Cu 3.63 2.23 8.21; Cu 1.57 -3.01 8.64; Cu 1.56 -0.52 9.17; Cu 1.99 -3.03 -8.74; Cu 1.97 -0.56 -9.25; Cu 6.09 2.47 -6.85; Cu 4.02 2.20 -8.33; Cu -0.50 3.34 9.16; Cu -0.09 3.30 -9.24; Cu 1.59 1.92 9.70; Cu -4.21 -3.03 -8.74; Cu -4.22 -0.56 -9.25; Cu -2.54 -1.95 9.70; Cu -4.62 -3.01 8.64; Cu 1.97 1.84 -9.91; Cu -4.63 -0.52 9.17; Cu -2.16 0.46 -10.08; Cu -2.16 -2.02 -9.91; Cu 5.70 0.85 8.64; Cu -2.58 0.52 10.05; Cu -2.16 -4.43 -9.24; Cu -2.57 -4.38 9.17; Cu 3.65 -1.95 9.70; Cu -6.31 -1.66 -8.33; Cu -0.51 -3.34 10.05; Cu -0.50 -0.75 10.58; Cu -0.10 -3.41 -10.08; Cu 3.62 0.52 10.05; Cu 6.12 0.83 -8.74; Cu -0.10 -0.69 -10.70; Cu -6.69 -1.64 8.21; Cu 4.03 0.46 -10.08; Cu -4.22 1.84 -9.91; Cu 1.55 4.38 10.05; Cu -0.49 1.70 10.97; Cu 1.97 4.32 -10.08; Cu -0.23 1.71 -11.08; Cu 1.57 -2.17 10.97; Cu -2.56 3.12 10.58; Cu -2.16 3.17 -10.70; Cu -0.10 5.70 -9.91; Cu 1.83 -2.15 -11.08; Cu 3.63 3.12 10.59; Cu 4.03 3.17 -10.70; Cu 1.46 0.23 11.84; Cu -4.62 -2.17 10.97; Cu -4.36 -2.15 -11.08; Cu -0.53 -2.48 -12.15; Cu -2.52 -1.06 12.12; Cu -6.29 -0.69 -10.70; Cu 5.70 1.70 10.97; Cu -2.60 1.38 -12.15; Cu -0.61 4.09 11.84; Cu -6.69 -0.75 10.59; Cu 1.61 2.81 12.12; Cu 7.78 1.91 9.70; Cu -2.67 -3.63 11.84; Cu 5.96 1.71 -11.08; Cu 3.68 -1.06 12.12; Cu 3.60 1.38 -12.15; Cu -4.73 0.23 11.84; Cu -0.45 -4.92 12.12; Cu -6.72 -2.48 -12.15"}, "run_times": ["relaxations with the learned potential PET-MAD, which propose the guest's sites, 3 runs (108 to 200 atoms): 177 to 482 s each on 16 vCPUs (AMD EPYC, Intel Xeon).", "r²SCAN relaxation, 4 runs (108 to 109 atoms): 95 to 243 s each on 8 vCPUs (AMD EPYC).", "r²SCAN single point, with a search for lower electronic states, in the DFT code (108 atoms): 354 s on 16 vCPUs (AMD EPYC).", "r²SCAN single point, with a search for lower electronic states, in the DFT code, 3 runs (108 to 200 atoms): 32 to 103 s each on one H200.", "PBEsol stresses of the perfect crystal, for its lattice, in the DFT code (1 atoms): 4 s on 16 vCPUs (AMD EPYC).", "PBEsol single point, with a search for lower electronic states, in the DFT code, 2 runs (108 atoms): 319 to 472 s each on 8 vCPUs (AMD EPYC).", "RPBE stresses of the perfect crystal, for its lattice, in the DFT code (1 atoms): 5 s on 16 vCPUs (AMD EPYC).", "RPBE single point, with a search for lower electronic states, in the DFT code, 2 runs (108 atoms): 466 to 474 s each on 8 vCPUs (AMD EPYC).", "r²SCAN relaxation, 6 runs (200 to 201 atoms): 145 to 555 s each on 16 vCPUs (AMD EPYC, AMD EPYC 9755, Intel Xeon 6975P-C).", "r²SCAN relaxation, 9 runs (200 to 201 atoms): 12 to 29 s each on one H100.", "r²SCAN single point, with a search for lower electronic states, in the DFT code, 9 runs (200 to 201 atoms): 64 to 113 s each on one H100.", "PBEsol single point, with a search for lower electronic states, in the DFT code, 2 runs (200 atoms): 35 to 40 s each on one H100.", "PBEsol single point, with a search for lower electronic states, in the DFT code, 2 runs (200 atoms): 28 to 39 s each on one H200.", "RPBE single point, with a search for lower electronic states, in the DFT code, 2 runs (200 atoms): 35 to 41 s each on one H100.", "RPBE single point, with a search for lower electronic states, in the DFT code, 2 runs (200 atoms): 29 to 41 s each on one H200."]}